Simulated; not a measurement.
{"material": "Fm-3m Co₂MnSi(110) on Pn-3m SiC₂N₄(110)", "family": "metals on semiconductors and insulators", "design": {"substrate": "SiC2N4", "film": "Co2MnSi", "fit": 1}, "method": "One abrupt interface between two stoichiometric slabs in vacuum, at 0 K, with the film strained to the substrate. Indices are on the axes of each space group's standard setting. Each crystal was relaxed beforehand in r²SCAN+rVV10 in VASP. The learned potential PET-MAD ranked its faces and endings, and with D3 chose the arrangement, and but for magnetic metals and some other magnets set the film's thinning and inner displacements and each slab's far face, which DFT holds as they are. r²SCAN+rVV10 in our DFT code (PAW, 480 eV, dipole correction) relaxed up to 6 Å on each side of the interface, and the same atoms of each slab alone, for up to three pairs of endings. The values are those of the pair with the highest work of separation less the cost of its two cuts, which is the potential's less what the bare slabs gain in DFT. Band edges are those of the unstrained bulk crystals in HSE06, plus any spin–orbit shift from r²SCAN in VASP, lined up by the atoms' potentials in each slab's middle, and followed to the interface along any field there.", "check_against_measurements": {"summary": "The barriers were compared with published measurements on 249 pairs, whatever face was measured and with a pair's two barriers related by its measured gap, and were 0.45 eV off for electrons and 0.53 for holes (root mean square), with the largest misses on wide gaps. Their differences between two substrates under one metal beat predicting none, though for electrons only narrowly without the gaps of over 5 eV, but those between two metals on one substrate didn't: they were 0.44 eV off against 0.38, though 70% of those measured at 0.2 eV or more had the right sign. The works were compared with those of 62 pairs, mostly from liquid drops on ceramics or glass and then raised by 28% (the median by which the solid metals' calculated surface energies exceed their liquids' measured surface tensions), and were 0.76 J/m² too high on average, most of all on nitrides, SiC and diamond, and their differences were worse than predicting none (1.04 against 0.54 J/m²). The dipole is unchecked. Where two metals' barriers were calculated to differ by 0.65 eV or more, the measured difference was typically a third of that, so a ranking of metals is the calculation's, and may not hold in real contacts. The 25 electron barriers that were calculated at 0.6 eV or less, with 1.5 eV or more for holes, were 0.5 eV too low on average. About a fifth of the library was added after this comparison: most of its magnets, ordered alloys and semimetals, every crystal of over 24 atoms, and those with Pr, Nd or a noble gas. Eleven electron barriers with those metals, seven of them Cr's, were then 0.77 eV off, or 0.43 without Cr on BN, which was 2.2 eV too low. Three more were stopped unfinished.", "properties": {"electron barrier": {"bar": "missed, with an error in a change of substrate of 0.63 eV, against a bar of 0.40 and 1.31 for predicting no change", "least_change_taken_as_resolved": "0.65 eV"}, "hole barrier": {"bar": "missed, with an error in a change of substrate of 0.80 eV, against a bar of 0.40 and 1.71 for predicting no change", "least_change_taken_as_resolved": "0.8 eV"}}, "failed": {"a barrier's change between two metals on one substrate": "an error of 0.44 eV, against a bar of 0.40 and 0.38 for predicting no change", "work of separation": "an error in a change of 1.04 J/m², against a bar of 0.45 and 0.54 for predicting no change"}}, "known_limit": "Against measurements of liquid metals on crystals with a gap, this method's works of separation did worse than predicting no change. They are those of ideal, clean faces, and can be many times the measured ones, above all on diamond, SiC and nitrides.", "warnings": ["Nothing tests how far the two crystals would react in time, or whether this interface could be grown. Other faces, endings or oxygen contents can give very different values."], "caution": "Some of these results are doubtful; see the notes after them.", "substrate": {"formula": "SiC2N4", "space_group": "Pn-3m", "lattice_lengths_A": [6.639, 6.639, 6.639], "face": "(110)", "cells_in_the_ending": 1, "outer_planes_before_relaxing": "N, C at 1.0 Å, N at 2.0 Å (the cut goes through a plane of N₂, and leaves it partly filled, with N)", "on_the_relaxed_bare_face": "each element's outermost atom lies at a depth of 0.0 Å for N, 0.0 Å for C and 0.7 Å for Si", "hse06_gap_eV": 5.56, "r2scan_rvv10_gap_without_spin_orbit_coupling_eV": 4.79, "spin_orbit_coupling_included": false, "bare_ionisation_energy_eV": 7.13, "bare_electron_affinity_eV": 1.56}, "film": {"formula": "Co2MnSi", "space_group": "Fm-3m", "lattice_lengths_A": [5.573, 5.573, 5.573], "face": "(110)", "cells_in_the_ending": 1, "outer_planes_before_relaxing": "Co₂MnSi, Co₂MnSi at 2.0 Å", "on_the_relaxed_bare_face": "each element's outermost atom lies at a depth of 0.0 Å for Mn, 0.2 Å for Co and 0.2 Å for Si", "note": "The lattice lengths are the unstrained crystal's, and the bare levels the strained film's.", "bare_work_function_eV": 4.77}, "fit": "3 cells of Co₂MnSi(110) on 1 of SiC₂N₄(110), with [1-1-2] along [001], in 62.3 Å² and 128 atoms; the film is strained by −2.7% and −2.7% in the plane and +3.0% along its normal", "values": {"electron_barrier_eV": 2.57, "hole_barrier_eV": 2.99, "work_of_separation_J_per_m2": 0.42, "shortest_distance_across_A": 1.93, "interface_dipole_eV": 0.63}, "standard_errors": {"electron_barrier_eV": 0.08, "hole_barrier_eV": 0.08, "interface_dipole_eV": 0.08}, "definitions": {"electron_barrier_eV": "The substrate's conduction edge less the Fermi level.", "hole_barrier_eV": "The Fermi level less the substrate's valence edge.", "work_of_separation_J_per_m2": "The energy to part the interface into two relaxed slabs, with the film still strained.", "shortest_distance_across_A": "The shortest distance between an atom of the substrate and one of the film.", "interface_dipole_eV": "How far joining raises the film's levels against the substrate's, from where a common vacuum level puts them.", "standard_errors": "Rough allowances for tied endings, a field in a slab, charge in r²SCAN's bands or a semimetal's gap on the k-mesh. They aren't statistical, and leave out the method's own error."}, "search": ["the learned potential PET-MAD, with D3's dispersion, relaxed 32 placings, and has a work of separation of 0.77 J/m² for this one", "SiC₂N₄ ends, before relaxing and in one cell of its face, in N, C at 1.0 Å, N at 2.0 Å (the cut goes through a plane of N₂, and leaves it partly filled, with N)", "Co₂MnSi ends, before relaxing and in one cell of its face, in Co₂MnSi, Co₂MnSi at 2.0 Å", "the potential has no spin, and was given Ni in place of Co", "in the search, ferromagnetic Co₂MnSi kept its bulk's structure throughout"], "other_endings": [], "bonding": "shortest distance across 1.93 Å (Co–N, the film's atom first); contacts within 1.17 times their covalent radii and 0.7 Å of both atoms' shortest: Co–N 3.2 per nm² at 1.93–2.02 Å, Mn–N 3.2 per nm² at 2.22–2.34 Å", "structure": {"cell_A": [[6.639, 0.0, 0.0], [0.0, 9.39, 0.0], [0.0, 0.0, 44.8]], "symbols": "N C N Si Si C C N N N N N N C C N N Si Si C C N N N N N N C C N N Si Si C C N N N N N N C C N N Si Si C C N N N N N C N Co Co Mn Si Co Co Mn Si Co Co Mn Si Co Co Mn Si Co Co Mn Si Co Co Mn Si Co Co Mn Si Co Co Mn Si Co Co Mn Si Co Co Mn Si Co Co Mn Si Co Co Mn Si Co Co Mn Si Co Co Mn Si Co Co Mn Si Co Co Mn Si Co Co Mn Si Co Co Mn Si", "substrate_atoms": 56, "positions_from_the_learned_potential_A": [[1.83, 4.97, 6.78], [1.46, 5.06, 7.9], [1.13, 5.14, 9.12], [6.59, 5.15, 10.23], [3.69, 0.44, 10.75], [4.73, 7.36, 10.36], [5.07, 2.67, 10.12], [3.88, 8.24, 10.6], [5.46, 6.46, 10.14], [4.66, 1.5, 10.0], [5.55, 3.74, 10.19], [2.43, 1.0, 11.66], [0.52, 5.23, 11.82], [1.7, 0.45, 12.48], [1.46, 4.98, 12.54], [0.97, 0.0, 13.29], [2.35, 4.69, 13.29], [0.0, 0.0, 14.65], [3.32, 4.69, 14.65], [4.98, 2.35, 14.65], [4.98, 7.04, 14.65], [4.29, 3.33, 14.65], [5.67, 1.37, 14.65], [4.29, 6.06, 14.65], [5.67, 8.02, 14.65], [2.35, 4.69, 16.02], [0.97, 0.0, 16.02], [1.66, 4.69, 17.0], [1.66, 0.0, 17.0], [0.97, 4.69, 17.98], [2.35, 0.0, 17.98], [0.0, 4.69, 19.35], [3.32, 0.0, 19.35], [4.98, 7.04, 19.35], [4.98, 2.35, 19.35], [4.29, 8.02, 19.35], [5.67, 6.06, 19.35], [4.29, 1.37, 19.35], [5.67, 3.33, 19.35], [2.32, 9.34, 20.74], [0.97, 4.72, 20.77], [1.3, 0.38, 21.18], [1.87, 4.64, 21.54], [0.24, 0.81, 21.64], [2.79, 4.46, 22.36], [6.37, 0.8, 23.23], [3.98, 5.44, 22.95], [5.46, 3.48, 23.64], [4.52, 8.05, 23.22], [5.27, 4.72, 23.69], [5.69, 2.32, 23.65], [3.8, 7.07, 22.96], [5.11, 9.04, 23.45], [1.01, 0.47, 24.27], [1.4, 0.77, 25.38], [1.84, 1.04, 26.49], [3.7, 6.07, 38.02], [1.48, 7.64, 38.02], [3.7, 8.42, 38.02], [1.48, 0.59, 38.02], [2.59, 9.2, 35.99], [4.8, 7.64, 35.99], [0.38, 8.42, 35.99], [2.59, 6.85, 35.99], [3.7, 6.07, 33.96], [1.48, 7.64, 33.96], [3.7, 8.42, 33.96], [1.48, 0.59, 33.96], [2.59, 9.2, 31.93], [4.8, 7.64, 31.93], [0.38, 8.42, 31.93], [2.59, 6.85, 31.93], [3.7, 6.07, 29.9], [1.48, 7.64, 29.9], [3.7, 8.42, 29.9], [1.48, 0.59, 29.9], [2.59, 9.2, 27.87], [4.8, 7.64, 27.87], [0.38, 8.42, 27.87], [2.59, 6.85, 27.87], [5.91, 9.2, 38.02], [3.7, 1.38, 38.02], [5.91, 2.16, 38.02], [3.7, 3.72, 38.02], [4.8, 2.94, 35.99], [0.38, 1.38, 35.99], [2.59, 2.16, 35.99], [4.8, 0.59, 35.99], [5.91, 9.2, 33.96], [3.7, 1.38, 33.96], [5.91, 2.16, 33.96], [3.7, 3.72, 33.96], [4.8, 2.94, 31.93], [0.38, 1.38, 31.93], [2.59, 2.16, 31.93], [4.8, 0.59, 31.93], [5.91, 9.2, 29.9], [3.7, 1.38, 29.9], [5.91, 2.16, 29.9], [3.7, 3.72, 29.9], [4.8, 2.94, 27.87], [0.38, 1.38, 27.87], [2.59, 2.16, 27.87], [4.8, 0.59, 27.87], [1.48, 2.94, 38.02], [5.91, 4.51, 38.02], [1.48, 5.29, 38.02], [5.91, 6.85, 38.02], [0.38, 6.07, 35.99], [2.59, 4.51, 35.99], [4.8, 5.29, 35.99], [0.38, 3.72, 35.99], [1.48, 2.94, 33.96], [5.91, 4.51, 33.96], [1.48, 5.29, 33.96], [5.91, 6.85, 33.96], [0.38, 6.07, 31.93], [2.59, 4.51, 31.93], [4.8, 5.29, 31.93], [0.38, 3.72, 31.93], [1.48, 2.94, 29.9], [5.91, 4.51, 29.9], [1.48, 5.29, 29.9], [5.91, 6.85, 29.9], [0.38, 6.07, 27.87], [2.59, 4.51, 27.87], [4.8, 5.29, 27.87], [0.38, 3.72, 27.87]], "relaxed_positions_A": [[1.83, 4.97, 6.78], [1.46, 5.06, 7.9], [1.13, 5.14, 9.12], [6.59, 5.15, 10.23], [3.69, 0.44, 10.75], [4.73, 7.36, 10.36], [5.07, 2.67, 10.12], [3.88, 8.24, 10.6], [5.46, 6.46, 10.14], [4.66, 1.5, 10.0], [5.55, 3.74, 10.19], [2.43, 1.0, 11.66], [0.52, 5.23, 11.82], [1.7, 0.45, 12.48], [1.46, 4.98, 12.54], [0.97, 0.0, 13.29], [2.35, 4.69, 13.29], [0.0, 0.0, 14.65], [3.32, 4.69, 14.65], [4.98, 2.35, 14.65], [4.98, 7.04, 14.65], [4.29, 3.33, 14.65], [5.67, 1.37, 14.65], [4.29, 6.06, 14.65], [5.67, 8.02, 14.65], [2.35, 4.69, 16.02], [0.97, 0.0, 16.02], [1.66, 4.69, 17.0], [1.66, 0.0, 17.0], [0.97, 4.69, 17.98], [2.35, 0.0, 17.98], [0.0, 4.69, 19.35], [3.32, 0.0, 19.35], [4.98, 7.04, 19.35], [4.98, 2.35, 19.35], [4.29, 8.02, 19.35], [5.67, 6.06, 19.35], [4.29, 1.37, 19.35], [5.67, 3.33, 19.35], [2.28, 9.35, 20.68], [0.95, 4.67, 20.74], [1.25, 0.43, 21.11], [1.67, 5.2, 21.56], [0.2, 0.85, 21.55], [2.36, 5.69, 22.42], [6.44, 1.17, 23.19], [4.01, 6.02, 22.76], [5.38, 3.74, 23.52], [4.61, 8.54, 23.63], [4.7, 4.74, 23.65], [6.12, 2.8, 23.42], [4.09, 7.45, 23.69], [5.06, 9.66, 23.61], [1.19, 0.71, 24.03], [1.69, 0.46, 25.11], [2.29, 0.2, 26.15], [4.42, 5.65, 37.56], [2.21, 7.21, 37.56], [4.42, 7.99, 37.56], [2.21, 0.17, 37.56], [3.32, 8.78, 35.53], [5.53, 7.21, 35.53], [1.1, 7.99, 35.53], [3.32, 6.43, 35.53], [4.42, 5.65, 33.5], [2.21, 7.21, 33.5], [4.42, 7.99, 33.5], [2.21, 0.17, 33.5], [3.32, 8.77, 31.5], [5.52, 7.22, 31.49], [1.1, 7.99, 31.5], [3.32, 6.43, 31.49], [4.44, 5.63, 29.49], [2.19, 7.23, 29.49], [4.42, 8.0, 29.51], [2.21, 0.17, 29.51], [3.35, 8.75, 27.53], [5.45, 7.26, 27.53], [1.08, 7.95, 27.31], [3.3, 6.43, 27.55], [6.64, 8.78, 37.56], [4.42, 0.95, 37.56], [6.64, 1.74, 37.56], [4.42, 3.3, 37.56], [5.53, 2.52, 35.53], [1.1, 0.95, 35.53], [3.32, 1.74, 35.53], [5.53, 0.17, 35.53], [6.64, 8.78, 33.5], [4.42, 0.95, 33.5], [6.64, 1.74, 33.5], [4.42, 3.3, 33.5], [5.54, 2.51, 31.49], [1.1, 0.96, 31.51], [3.32, 1.74, 31.5], [5.53, 0.17, 31.49], [6.66, 8.76, 29.49], [4.4, 0.97, 29.49], [6.64, 1.73, 29.52], [4.43, 3.3, 29.44], [5.61, 2.47, 27.54], [1.07, 0.97, 27.57], [3.34, 1.78, 27.3], [5.54, 0.17, 27.57], [2.21, 2.52, 37.56], [6.64, 4.08, 37.56], [2.21, 4.87, 37.56], [6.64, 6.43, 37.56], [1.1, 5.65, 35.53], [3.32, 4.08, 35.53], [5.53, 4.87, 35.53], [1.1, 3.3, 35.53], [2.21, 2.52, 33.5], [6.64, 4.08, 33.5], [2.21, 4.87, 33.5], [6.64, 6.43, 33.5], [1.1, 5.64, 31.5], [3.31, 4.08, 31.5], [5.53, 4.86, 31.5], [1.1, 3.3, 31.49], [2.24, 2.5, 29.49], [6.62, 4.09, 29.49], [2.21, 4.86, 29.53], [6.63, 6.42, 29.45], [1.16, 5.59, 27.56], [3.26, 4.13, 27.56], [5.53, 4.86, 27.32], [1.12, 3.29, 27.55]], "largest_force_eV_per_A": 0.397}, "notes_on_the_results": {"warnings": ["The slab of SiC₂N₄ carries a field, by which its levels are put 0.50 eV higher at the interface than in its middle. The values are less sure for that.", "Alone, the slab of SiC₂N₄ has states deep in its gap, as a face that isn't fully reconstructed does. Its bare levels, the dipole and the work may therefore be far from a real surface's, and so may the line-up where the crystals hardly bond.", "The joined cell has rearranged, moving an atom of Si in SiC₂N₄ by 2.0 Å, and another search could end elsewhere.", "Alone, the slab of SiC₂N₄ has rearranged, moving an atom of N by 4.1 Å. Its bare levels are that slab's, and the work is measured against it.", "In the joined cell, through much of the slab of SiC₂N₄, some distances between neighbours have changed by about 0.8 Å beyond any strain, so it may no longer have the structure that is named.", "Relaxation hadn't settled in the joined cell (0.40 eV/Å)."]}, "run_times": ["structure search with the learned potential PET-MAD and D3 (128 atoms): 574 s on 16 vCPUs (AMD EPYC).", "r²SCAN+rVV10 potentials and edges of a bulk crystal in our DFT code (14 atoms): 5 s on 16 vCPUs (AMD EPYC).", "HSE06 band edges of a bulk crystal in our DFT code (14 atoms): 7 s on 16 vCPUs (AMD EPYC).", "r²SCAN+rVV10 relaxation of a slab in our DFT code, 6 runs (56 to 128 atoms): 76 to 4,180 s each on 16 vCPUs (AMD EPYC, Intel Xeon).", "r²SCAN+rVV10 single point of a slab in our DFT code (128 atoms): 392 s on 60 vCPUs (AMD EPYC).", "r²SCAN+rVV10 single point of a slab in our DFT code, 2 runs (56 to 72 atoms): 44 to 346 s each on 16 vCPUs (AMD EPYC)."]}